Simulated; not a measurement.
{"material": "P2₁/c SrNb₂O₆(010) on I4mm BaSrTi₂O₆(100) [perovskite (110)]", "family": "junctions of semiconductors and insulators", "design": {"substrate": "BaSrTi2O6", "film": "SrNb2O6", "fit": 1}, "method": "One abrupt interface between two stoichiometric slabs in vacuum, at 0 K, with the film strained to the substrate. Indices are on the axes of each space group's standard setting. Each crystal was relaxed beforehand in r²SCAN+rVV10 in VASP. The learned potential PET-MAD ranked its faces and endings, and with D3 chose the arrangement, and but for magnetic metals and some other magnets set the film's thinning and inner displacements and each slab's far face, which DFT holds as they are. r²SCAN+rVV10 in our DFT code (PAW, 480 eV, dipole correction) relaxed up to 6 Å on each side of the interface, and the same atoms of each slab alone, for up to three pairs of endings. The values are those of the pair with the highest work of separation less the cost of its two cuts, which is the potential's less what the bare slabs gain in DFT. Band edges are those of the unstrained bulk crystals in HSE06, plus any spin–orbit shift from r²SCAN in VASP, lined up by the atoms' potentials in each slab's middle, and followed to the interface along any field there.", "check_against_measurements": {"summary": "The valence offsets were compared with published measurements on 103 pairs, whatever face was measured, and the conduction offsets on 40, many of them derived from measured gaps. They were 0.91 and 0.93 eV off (root mean square). Half of the valence offsets were within 0.38 eV, but 19 missed by over 1 eV, and the worst by 3.9 eV. Sorted afterwards, those with a face that is said to be made neutral by a partly filled plane, or with a warning of a field, did no better than predicting no change, and those with a gap of over 6 eV were about 1.2 eV off. The work and the dipole are unchecked. About a fifth of the library was added after this comparison: most of its magnets, ordered alloys and semimetals, every crystal of over 24 atoms, and those with Pr, Nd or a noble gas.", "properties": {"valence offset": {"bar": "missed, with a mean error in a change of 0.92 eV, against a bar of 0.35 and 1.76 for predicting no change", "least_change_taken_as_resolved": "0.95 eV"}, "conduction offset": {"bar": "missed, with a mean error in a change of 0.70 eV, against a bar of 0.35 and 1.42 for predicting no change", "least_change_taken_as_resolved": "0.95 eV"}}}, "known_limit": "Our DFT code often warns that a k-mesh, which is shifted off Γ, lacks the crystal's symmetry. For 107 bulk crystals with that warning, the HSE06 gaps were within 0.1 eV of VASP's. Its effect on the slabs is untested.", "warnings": ["BaSrTi₂O₆ is a small ordered cell, which stands for a crystal whose mixed atoms are usually disordered. Its gap and band edges may differ from a random one's by a few tenths of an eV.", "Only those faces of SrNb₂O₆ that have small cells were tried, so it may have one of lower energy.", "Nothing tests how far the two crystals would react in time, or whether this interface could be grown. Other faces, endings or oxygen contents can give very different values."], "caution": "Some of these results are doubtful; see the notes after them.", "substrate": {"formula": "BaSrTi2O6", "space_group": "I4mm", "lattice_lengths_A": [5.577, 5.577, 7.928], "face": "(100)", "cells_in_the_ending": 1, "outer_planes_before_relaxing": "O₂, BaSrTi₂O₂ at 1.4 Å, O₄ at 2.8 Å (the cut goes through a plane of O₄, and leaves it partly filled, with O₂)", "on_the_relaxed_bare_face": "each element's outermost atom lies at a depth of 0.0 Å for O, 0.9 Å for Ba, 1.1 Å for Sr and 1.2 Å for Ti", "hse06_gap_eV": 3.31, "r2scan_rvv10_gap_without_spin_orbit_coupling_eV": 2.23, "spin_orbit_coupling_included": true, "bare_ionisation_energy_eV": 7.02, "bare_electron_affinity_eV": 3.72}, "film": {"formula": "SrNb2O6", "space_group": "P2_1/c", "lattice_lengths_A": [7.688, 5.586, 11.003], "face": "(010)", "cells_in_the_ending": 1, "outer_planes_before_relaxing": "O₂, O₃ at 0.4 Å, SrNb₂O at 1.0 Å, SrNb₂O at 1.4 Å", "on_the_relaxed_bare_face": "each element's outermost atom lies at a depth of 0.0 Å for O, 1.0 Å for Nb and 1.3 Å for Sr", "note": "The lattice lengths are the unstrained crystal's, and the bare levels the strained film's.", "hse06_gap_eV": 4.51, "r2scan_rvv10_gap_without_spin_orbit_coupling_eV": 3.51, "spin_orbit_coupling_included": true, "bare_ionisation_energy_eV": 7.72, "bare_electron_affinity_eV": 3.21}, "fit": "1 cell of SrNb₂O₆(010) on 2 of BaSrTi₂O₆(100), with [100] along [001], in 88.4 Å² and 266 atoms; the film is strained by +3.2% and +1.3% in the plane and −2.0% along its normal", "values": {"valence_offset_eV": -0.69, "conduction_offset_eV": 0.52, "work_of_separation_J_per_m2": 2.06, "shortest_distance_across_A": 1.92, "interface_dipole_eV": 0.01, "alignment": "straddling (type I), with the lower conduction edge in BaSrTi₂O₆ and the higher valence edge in BaSrTi₂O₆"}, "standard_errors": {}, "definitions": {"valence_offset_eV": "The film's valence edge less the substrate's.", "conduction_offset_eV": "The film's conduction edge less the substrate's.", "work_of_separation_J_per_m2": "The energy to part the interface into two relaxed slabs, with the film still strained.", "shortest_distance_across_A": "The shortest distance between an atom of the substrate and one of the film.", "interface_dipole_eV": "How far joining raises the film's levels against the substrate's, from where a common vacuum level puts them."}, "search": ["the learned potential PET-MAD, with D3's dispersion, relaxed 32 placings, and has a work of separation of 2.13 J/m² for this one", "BaSrTi₂O₆ ends, before relaxing and in one cell of its face, in O₂, BaSrTi₂O₂ at 1.4 Å, O₄ at 2.8 Å (the cut goes through a plane of O₄, and leaves it partly filled, with O₂)", "SrNb₂O₆ ends, before relaxing and in one cell of its face, in O₂, O₃ at 0.4 Å, SrNb₂O at 1.0 Å, SrNb₂O at 1.4 Å", "BaSrTi₂O₆'s indices are on its ordered cell's axes, and its (100) is the (110) face of its parent perovskite"], "other_endings": [], "bonding": "shortest distance across 1.92 Å (Nb–O, the film's atom first); contacts within 1.17 times their covalent radii and 0.7 Å of both atoms' shortest: Nb–O 3.4 per nm² at 1.92–2.34 Å, O–Ti 4.5 per nm² at 1.96–2.43 Å, O–Sr 3.4 per nm² at 2.45–2.76 Å, Sr–O 6.8 per nm² at 2.56–3.00 Å, O–Ba 4.5 per nm² at 2.72–3.23 Å", "structure": {"cell_A": [[0.0, 7.928, 0.0], [-11.154, 0.0, 0.0], [0.0, 0.0, 51.84]], "symbols": "O O Ba Sr Ti Ti O O O O O O Ba Sr Ti Ti O O O O O O Ba Sr Ti Ti O O O O O O Ba Sr Ti Ti O O O O O O Ba Sr Ti Ti O O O O O O Ba Sr Ti Ti O O O O O O Ba Sr Ti Ti O O O O O O Ba Sr Ti Ti O O O O O O Ba Sr Ti Ti O O O O O O Ba Sr Ti Ti O O O O O O Ba Sr Ti Ti O O O O O O Ba Sr Ti Ti O O O O O O Ba Sr Ti Ti O O O O O O Ba Sr Ti Ti O O O O O O O O O Sr Nb O Nb Nb O Nb Sr O O O O O O O O O O Sr Nb O Nb Nb O Nb Sr O O O O O O O O O O Sr Nb O Nb Nb O Nb Sr O O O O O O O O O O Sr Nb O Nb Nb O Nb Sr O O O O O O O O O O Sr Nb O Nb Nb O Nb Sr O O O O O O O O O O Sr Nb O Nb Nb O Nb Sr O O O O O O O O O O Sr Nb O Nb Nb O Nb Sr O O O O O", "substrate_atoms": 140, "positions_from_the_learned_potential_A": [[-4.37, 2.05, 6.77], [-1.24, 5.78, 6.77], [-5.58, 7.88, 7.7], [-5.61, 3.92, 7.94], [-2.54, 5.9, 7.94], [-3.07, 1.96, 7.93], [-2.81, 7.87, 7.82], [-2.77, 3.89, 7.93], [-1.52, 5.95, 9.43], [-4.36, 5.86, 9.13], [-4.08, 1.87, 9.42], [-1.24, 1.91, 9.15], [-2.8, 3.93, 10.7], [-2.78, 7.92, 10.69], [-5.64, 1.98, 10.66], [-5.52, 5.98, 10.66], [-5.59, 3.87, 10.65], [-5.56, 7.84, 10.67], [-4.18, 1.91, 12.06], [-1.4, 1.91, 12.06], [-1.39, 5.87, 12.07], [-4.19, 5.87, 12.07], [-5.58, 7.89, 13.46], [-5.58, 3.95, 13.46], [-2.79, 5.95, 13.46], [-2.79, 1.98, 13.46], [-2.79, 7.84, 13.46], [-2.79, 3.88, 13.46], [-1.39, 5.87, 14.85], [-4.19, 5.87, 14.85], [-4.18, 1.91, 14.86], [-1.4, 1.91, 14.86], [-2.79, 3.93, 16.25], [-2.79, 7.92, 16.25], [-5.58, 1.98, 16.25], [-5.58, 5.95, 16.25], [-5.58, 3.88, 16.25], [-5.58, 7.84, 16.25], [-4.18, 1.91, 17.64], [-1.4, 1.91, 17.64], [-1.39, 5.87, 17.64], [-4.19, 5.87, 17.64], [-5.58, 7.89, 19.04], [-5.58, 3.95, 19.04], [-2.79, 5.95, 19.04], [-2.79, 1.98, 19.04], [-2.79, 7.84, 19.04], [-2.79, 3.88, 19.04], [-1.38, 5.86, 20.43], [-4.15, 5.87, 20.45], [-4.14, 1.9, 20.46], [-1.39, 1.9, 20.43], [-2.79, 3.93, 21.86], [-2.81, 7.92, 21.88], [-5.59, 2.0, 21.8], [-5.59, 5.96, 21.8], [-5.54, 3.87, 21.86], [-5.52, 7.84, 21.85], [-4.15, 1.89, 23.31], [-1.34, 1.85, 23.24], [-1.33, 5.93, 23.26], [-4.16, 5.9, 23.31], [-5.69, 7.89, 24.65], [-5.57, 3.92, 24.66], [-2.89, 5.9, 24.71], [-2.88, 1.98, 24.71], [-2.75, 7.85, 24.85], [-2.62, 3.89, 24.62], [-4.02, 5.7, 26.06], [-4.02, 2.07, 26.07], [-9.95, 2.05, 6.77], [-6.82, 5.78, 6.77], [-0.0, 7.88, 7.7], [-0.03, 3.92, 7.94], [-8.11, 5.9, 7.94], [-8.64, 1.96, 7.93], [-8.38, 7.87, 7.82], [-8.35, 3.89, 7.93], [-7.09, 5.95, 9.43], [-9.94, 5.86, 9.13], [-9.66, 1.87, 9.42], [-6.81, 1.91, 9.15], [-8.38, 3.93, 10.7], [-8.36, 7.92, 10.69], [-0.06, 1.98, 10.66], [-11.1, 5.98, 10.66], [-0.01, 3.87, 10.65], [-11.14, 7.84, 10.67], [-9.76, 1.91, 12.06], [-6.97, 1.91, 12.06], [-6.97, 5.87, 12.07], [-9.76, 5.87, 12.07], [0.0, 7.89, 13.46], [0.0, 3.95, 13.46], [-8.37, 5.95, 13.46], [-8.37, 1.98, 13.46], [-8.37, 7.84, 13.46], [-8.37, 3.88, 13.46], [-6.97, 5.87, 14.85], [-9.76, 5.87, 14.85], [-9.76, 1.91, 14.86], [-6.97, 1.91, 14.86], [-8.37, 3.93, 16.25], [-8.37, 7.92, 16.25], [0.0, 1.98, 16.25], [0.0, 5.95, 16.25], [0.0, 3.88, 16.25], [0.0, 7.84, 16.25], [-9.76, 1.91, 17.64], [-6.97, 1.91, 17.64], [-6.97, 5.87, 17.64], [-9.76, 5.87, 17.64], [0.0, 7.89, 19.04], [0.0, 3.95, 19.04], [-8.37, 5.95, 19.04], [-8.37, 1.98, 19.04], [-8.37, 7.84, 19.04], [-8.37, 3.88, 19.04], [-6.9, 5.86, 20.39], [-9.72, 5.88, 20.42], [-9.71, 1.9, 20.43], [-6.91, 1.93, 20.4], [-8.4, 3.94, 21.75], [-8.43, 0.0, 21.78], [-0.07, 1.98, 21.86], [-0.07, 5.97, 21.86], [-0.01, 3.86, 21.82], [-11.13, 7.83, 21.8], [-9.8, 1.88, 23.22], [-6.99, 1.87, 23.11], [-6.99, 5.89, 23.1], [-9.82, 5.84, 23.23], [-0.0, 7.92, 24.71], [-0.01, 3.97, 24.61], [-8.39, 5.98, 24.46], [-8.38, 2.09, 24.47], [-8.38, 7.8, 24.41], [-8.42, 3.87, 24.38], [-9.49, 5.72, 26.13], [-6.89, 2.07, 25.73], [-9.06, 1.76, 45.05], [-9.05, 5.95, 45.07], [-10.97, 3.89, 44.58], [-5.93, 1.56, 44.72], [-5.94, 6.08, 44.69], [-2.95, 3.84, 43.81], [-10.64, 2.13, 44.01], [-7.58, 3.85, 43.84], [-10.63, 5.95, 43.97], [-7.49, 5.74, 43.89], [-10.82, 7.83, 43.88], [-7.48, 1.75, 43.88], [-4.42, 7.81, 43.67], [-1.38, 5.65, 43.32], [-1.38, 2.03, 43.31], [-7.74, 7.86, 43.31], [-9.63, 5.63, 42.51], [-9.66, 2.23, 42.5], [-3.94, 2.07, 42.47], [-3.96, 5.61, 42.47], [-2.29, 7.79, 41.9], [-6.8, 2.16, 41.96], [-6.84, 5.6, 41.93], [-9.51, 7.87, 41.38], [-2.03, 1.62, 41.45], [-5.19, 7.81, 41.31], [-2.01, 5.76, 41.4], [-5.21, 5.96, 41.04], [-2.05, 3.88, 41.27], [-5.19, 2.09, 40.99], [-8.58, 3.89, 41.04], [-0.42, 6.21, 40.46], [-0.45, 1.48, 40.43], [-5.07, 3.87, 40.47], [-3.32, 6.04, 40.0], [-3.33, 1.68, 40.0], [-8.91, 1.65, 39.69], [-8.91, 6.1, 39.68], [-10.59, 3.87, 39.21], [-6.0, 1.49, 39.23], [-5.98, 6.2, 39.19], [-3.13, 3.86, 38.63], [-10.76, 2.12, 38.67], [-7.61, 3.89, 38.63], [-10.78, 6.0, 38.61], [-7.6, 5.71, 38.31], [-10.77, 7.82, 38.29], [-7.62, 1.66, 38.25], [-4.09, 7.84, 38.29], [-1.24, 5.5, 37.73], [-1.22, 2.29, 37.69], [-7.78, 7.84, 37.71], [-9.46, 5.61, 37.24], [-9.46, 2.13, 37.23], [-3.89, 2.12, 36.95], [-3.89, 5.6, 36.94], [-2.2, 7.84, 36.48], [-6.8, 2.29, 36.5], [-6.82, 5.5, 36.45], [-9.67, 7.85, 35.9], [-2.04, 1.66, 35.93], [-5.19, 7.81, 35.9], [-2.02, 5.71, 35.87], [-5.2, 6.0, 35.57], [-2.03, 3.89, 35.55], [-5.18, 2.12, 35.51], [-8.7, 3.87, 35.55], [-0.4, 6.21, 35.0], [-0.42, 1.49, 34.95], [-5.02, 3.87, 34.97], [-3.33, 6.1, 34.5], [-3.33, 1.65, 34.5], [-8.91, 1.65, 34.21], [-8.91, 6.1, 34.21], [-10.59, 3.87, 33.74], [-6.0, 1.49, 33.76], [-5.98, 6.2, 33.71], [-3.13, 3.86, 33.16], [-10.76, 2.12, 33.2], [-7.61, 3.89, 33.16], [-10.78, 6.0, 33.14], [-7.6, 5.71, 32.84], [-10.77, 7.82, 32.82], [-7.62, 1.66, 32.78], [-4.09, 7.84, 32.81], [-1.24, 5.5, 32.26], [-1.22, 2.29, 32.21], [-7.78, 7.84, 32.24], [-9.46, 5.61, 31.77], [-9.46, 2.13, 31.76], [-3.86, 2.12, 31.49], [-3.86, 5.6, 31.48], [-2.15, 7.84, 30.97], [-6.81, 2.32, 31.03], [-6.84, 5.49, 30.97], [-9.73, 7.83, 30.37], [-2.05, 1.68, 30.47], [-5.16, 7.82, 30.47], [-2.04, 5.69, 30.41], [-5.21, 6.0, 30.14], [-2.0, 3.88, 30.09], [-5.18, 2.18, 30.07], [-8.86, 3.86, 30.07], [-0.48, 6.17, 29.4], [-0.5, 1.56, 29.37], [-4.98, 3.91, 29.53], [-3.32, 6.08, 29.03], [-3.32, 1.72, 29.03], [-9.09, 1.74, 28.71], [-9.08, 6.01, 28.69], [-10.84, 3.88, 27.95], [-5.94, 1.48, 28.38], [-5.95, 6.21, 28.32], [-3.01, 3.9, 27.58], [-10.87, 2.04, 27.58], [-7.57, 3.86, 27.83], [-10.87, 5.99, 27.56], [-7.58, 5.69, 27.48], [-10.89, 7.84, 27.4], [-7.6, 1.65, 27.47], [-3.91, 7.86, 27.5], [-1.12, 5.66, 26.32], [-1.13, 2.13, 26.32], [-7.71, 7.8, 27.16], [-6.9, 5.68, 25.7], [-9.5, 1.99, 26.13]], "relaxed_positions_A": [[-4.37, 2.05, 6.77], [-1.24, 5.78, 6.77], [-5.58, 7.88, 7.7], [-5.61, 3.92, 7.94], [-2.54, 5.9, 7.94], [-3.07, 1.96, 7.93], [-2.81, 7.87, 7.82], [-2.77, 3.89, 7.93], [-1.52, 5.95, 9.43], [-4.36, 5.86, 9.13], [-4.08, 1.87, 9.42], [-1.24, 1.91, 9.15], [-2.8, 3.93, 10.7], [-2.78, 7.92, 10.69], [-5.64, 1.98, 10.66], [-5.52, 5.98, 10.66], [-5.59, 3.87, 10.65], [-5.56, 7.84, 10.67], [-4.18, 1.91, 12.06], [-1.4, 1.91, 12.06], [-1.39, 5.87, 12.07], [-4.19, 5.87, 12.07], [-5.58, 7.89, 13.46], [-5.58, 3.95, 13.46], [-2.79, 5.95, 13.46], [-2.79, 1.98, 13.46], [-2.79, 7.84, 13.46], [-2.79, 3.88, 13.46], [-1.39, 5.87, 14.85], [-4.19, 5.87, 14.85], [-4.18, 1.91, 14.86], [-1.4, 1.91, 14.86], [-2.79, 3.93, 16.25], [-2.79, 7.92, 16.25], [-5.58, 1.98, 16.25], [-5.58, 5.95, 16.25], [-5.58, 3.88, 16.25], [-5.58, 7.84, 16.25], [-4.18, 1.91, 17.64], [-1.4, 1.91, 17.64], [-1.39, 5.87, 17.64], [-4.19, 5.87, 17.64], [-5.58, 7.89, 19.04], [-5.58, 3.95, 19.04], [-2.79, 5.95, 19.04], [-2.79, 1.98, 19.04], [-2.79, 7.84, 19.04], [-2.79, 3.88, 19.04], [-1.39, 5.87, 20.43], [-4.16, 5.86, 20.45], [-4.16, 1.91, 20.46], [-1.4, 1.9, 20.44], [-2.78, 3.93, 21.86], [-2.8, 7.92, 21.86], [-5.59, 1.99, 21.8], [-5.59, 5.96, 21.8], [-5.54, 3.87, 21.86], [-5.52, 7.84, 21.85], [-4.16, 1.89, 23.3], [-1.34, 1.85, 23.25], [-1.34, 5.93, 23.26], [-4.16, 5.9, 23.3], [-5.69, 7.89, 24.65], [-5.56, 3.92, 24.65], [-2.88, 5.9, 24.7], [-2.88, 1.98, 24.7], [-2.75, 7.85, 24.86], [-2.62, 3.88, 24.62], [-4.01, 5.7, 26.06], [-4.02, 2.07, 26.06], [-9.95, 2.05, 6.77], [-6.82, 5.78, 6.77], [-0.0, 7.88, 7.7], [-0.03, 3.92, 7.94], [-8.11, 5.9, 7.94], [-8.64, 1.96, 7.93], [-8.38, 7.87, 7.82], [-8.35, 3.89, 7.93], [-7.09, 5.95, 9.43], [-9.94, 5.86, 9.13], [-9.66, 1.87, 9.42], [-6.81, 1.91, 9.15], [-8.38, 3.93, 10.7], [-8.36, 7.92, 10.69], [-0.06, 1.98, 10.66], [-11.1, 5.98, 10.66], [-0.01, 3.87, 10.65], [-11.14, 7.84, 10.67], [-9.76, 1.91, 12.06], [-6.97, 1.91, 12.06], [-6.97, 5.87, 12.07], [-9.76, 5.87, 12.07], [0.0, 7.89, 13.46], [0.0, 3.95, 13.46], [-8.37, 5.95, 13.46], [-8.37, 1.98, 13.46], [-8.37, 7.84, 13.46], [-8.37, 3.88, 13.46], [-6.97, 5.87, 14.85], [-9.76, 5.87, 14.85], [-9.76, 1.91, 14.86], [-6.97, 1.91, 14.86], [-8.37, 3.93, 16.25], [-8.37, 7.92, 16.25], [0.0, 1.98, 16.25], [0.0, 5.95, 16.25], [0.0, 3.88, 16.25], [0.0, 7.84, 16.25], [-9.76, 1.91, 17.64], [-6.97, 1.91, 17.64], [-6.97, 5.87, 17.64], [-9.76, 5.87, 17.64], [0.0, 7.89, 19.04], [0.0, 3.95, 19.04], [-8.37, 5.95, 19.04], [-8.37, 1.98, 19.04], [-8.37, 7.84, 19.04], [-8.37, 3.88, 19.04], [-6.91, 5.86, 20.4], [-9.73, 5.88, 20.43], [-9.72, 1.9, 20.43], [-6.92, 1.93, 20.41], [-8.39, 3.94, 21.75], [-8.42, 0.0, 21.78], [-0.06, 1.98, 21.86], [-0.06, 5.97, 21.85], [-0.02, 3.87, 21.82], [-11.14, 7.84, 21.8], [-9.81, 1.88, 23.22], [-7.0, 1.87, 23.11], [-6.99, 5.9, 23.1], [-9.83, 5.85, 23.24], [-0.0, 7.91, 24.7], [-0.01, 3.96, 24.6], [-8.39, 5.98, 24.47], [-8.38, 2.08, 24.48], [-8.39, 7.8, 24.42], [-8.43, 3.87, 24.39], [-9.47, 5.72, 26.14], [-6.89, 2.08, 25.73], [-9.05, 1.76, 45.07], [-9.04, 5.95, 45.09], [-10.96, 3.88, 44.6], [-5.92, 1.56, 44.74], [-5.93, 6.08, 44.71], [-2.94, 3.84, 43.83], [-10.63, 2.12, 44.03], [-7.58, 3.85, 43.85], [-10.63, 5.95, 43.99], [-7.48, 5.74, 43.91], [-10.81, 7.82, 43.9], [-7.47, 1.75, 43.9], [-4.41, 7.81, 43.69], [-1.37, 5.65, 43.34], [-1.37, 2.03, 43.33], [-7.74, 7.86, 43.33], [-9.62, 5.63, 42.53], [-9.66, 2.23, 42.52], [-3.94, 2.07, 42.49], [-3.96, 5.61, 42.49], [-2.28, 7.79, 41.92], [-6.79, 2.15, 41.98], [-6.83, 5.6, 41.95], [-9.5, 7.87, 41.4], [-2.03, 1.62, 41.47], [-5.18, 7.81, 41.33], [-2.0, 5.76, 41.42], [-5.2, 5.96, 41.06], [-2.04, 3.88, 41.29], [-5.18, 2.09, 41.01], [-8.57, 3.89, 41.05], [-0.42, 6.21, 40.48], [-0.44, 1.48, 40.45], [-5.06, 3.87, 40.49], [-3.31, 6.04, 40.02], [-3.32, 1.68, 40.02], [-8.9, 1.65, 39.7], [-8.9, 6.1, 39.7], [-10.59, 3.87, 39.23], [-5.99, 1.48, 39.25], [-5.97, 6.2, 39.21], [-3.12, 3.86, 38.65], [-10.75, 2.12, 38.69], [-7.6, 3.89, 38.65], [-10.77, 6.0, 38.63], [-7.59, 5.71, 38.33], [-10.76, 7.82, 38.31], [-7.61, 1.66, 38.27], [-4.08, 7.84, 38.31], [-1.23, 5.5, 37.75], [-1.21, 2.29, 37.71], [-7.77, 7.84, 37.73], [-9.46, 5.6, 37.26], [-9.46, 2.13, 37.25], [-3.88, 2.12, 36.97], [-3.88, 5.6, 36.96], [-2.19, 7.84, 36.5], [-6.79, 2.29, 36.52], [-6.81, 5.5, 36.47], [-9.66, 7.84, 35.92], [-2.04, 1.65, 35.95], [-5.18, 7.81, 35.92], [-2.01, 5.71, 35.89], [-5.19, 6.0, 35.59], [-2.02, 3.89, 35.57], [-5.17, 2.12, 35.53], [-8.7, 3.87, 35.57], [-0.39, 6.21, 35.02], [-0.42, 1.49, 34.97], [-5.01, 3.87, 34.99], [-3.32, 6.1, 34.52], [-3.33, 1.65, 34.52], [-8.9, 1.65, 34.23], [-8.9, 6.1, 34.23], [-10.59, 3.87, 33.76], [-5.99, 1.48, 33.78], [-5.97, 6.2, 33.73], [-3.12, 3.86, 33.18], [-10.75, 2.12, 33.21], [-7.6, 3.89, 33.17], [-10.77, 6.0, 33.16], [-7.59, 5.71, 32.85], [-10.76, 7.82, 32.83], [-7.61, 1.66, 32.8], [-4.08, 7.84, 32.83], [-1.23, 5.5, 32.28], [-1.21, 2.29, 32.23], [-7.77, 7.84, 32.25], [-9.46, 5.6, 31.79], [-9.46, 2.13, 31.78], [-3.85, 2.12, 31.51], [-3.85, 5.61, 31.51], [-2.14, 7.83, 30.98], [-6.8, 2.31, 31.05], [-6.83, 5.49, 30.99], [-9.7, 7.83, 30.38], [-2.05, 1.68, 30.49], [-5.18, 7.81, 30.5], [-2.03, 5.69, 30.43], [-5.2, 6.0, 30.15], [-2.0, 3.88, 30.11], [-5.17, 2.17, 30.08], [-8.86, 3.86, 30.08], [-0.48, 6.16, 29.41], [-0.5, 1.57, 29.38], [-4.98, 3.91, 29.55], [-3.32, 6.08, 29.05], [-3.32, 1.71, 29.04], [-9.08, 1.74, 28.72], [-9.06, 6.0, 28.7], [-10.83, 3.88, 27.96], [-5.93, 1.48, 28.39], [-5.94, 6.21, 28.33], [-3.03, 3.89, 27.58], [-10.86, 2.03, 27.59], [-7.53, 3.86, 27.85], [-10.86, 5.98, 27.57], [-7.56, 5.69, 27.49], [-10.89, 7.84, 27.41], [-7.59, 1.65, 27.47], [-3.85, 7.86, 27.47], [-1.1, 5.66, 26.33], [-1.12, 2.12, 26.33], [-7.69, 7.8, 27.17], [-6.89, 5.68, 25.7], [-9.49, 1.99, 26.15]], "largest_force_eV_per_A": 0.012}, "notes_on_the_results": {"warnings": ["BaSrTi₂O₆'s bare levels, and so the dipole, are those of its partly filled plane, and may be far from a real surface's. So may the line-up, where the crystals hardly bond.", "The joined cell has rearranged, moving an atom of O in BaSrTi₂O₆ by 2.6 Å and an atom of O in SrNb₂O₆ by 2.6 Å, and another search could end elsewhere.", "The crystals have begun to react or mix, and the values include that. These atoms have lost at least half of their shortest bonds to their own crystal, and are bonded to the other: 1 O of SrNb₂O₆ (from Nb to Ti)."]}, "run_times": ["structure search with the learned potential PET-MAD and D3 (266 atoms): 1,045 s on 16 vCPUs (Intel Xeon).", "r²SCAN+rVV10 potentials and edges of a bulk crystal in our DFT code, 2 runs (10 to 36 atoms): 10 to 17 s each on 16 vCPUs (AMD EPYC).", "HSE06 band edges of a bulk crystal in our DFT code (10 atoms): 11 s on 16 vCPUs (AMD EPYC).", "HSE06 band edges of a bulk crystal in our DFT code (36 atoms): 12 s on 60 vCPUs (AMD EPYC).", "r²SCAN+rVV10 relaxation of a slab in our DFT code, 3 runs (126 to 266 atoms): 113 to 965 s each on 16 vCPUs (Intel Xeon).", "r²SCAN+rVV10 single point of a slab in our DFT code, 3 runs (126 to 266 atoms): 90 to 960 s each on 16 vCPUs (Intel Xeon)."]}